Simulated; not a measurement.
{"material": "I-42d CuGaSe₂(110) on P-4m2 Ga₂AsP(100) [zincblende (110)]", "family": "junctions of semiconductors and insulators", "design": {"substrate": "Ga2AsP", "film": "CuGaSe2", "fit": 1}, "method": "One abrupt interface between two stoichiometric slabs in vacuum, at 0 K, with the film strained to the substrate. Indices are on the axes of each space group's standard setting. Each crystal was relaxed beforehand in r²SCAN+rVV10 in VASP. The learned potential PET-MAD ranked its faces and endings, and with D3 chose the arrangement, and but for magnetic metals and some other magnets set the film's thinning and inner displacements and each slab's far face, which DFT holds as they are. r²SCAN+rVV10 in our DFT code (PAW, 480 eV, dipole correction) relaxed up to 6 Å on each side of the interface, and the same atoms of each slab alone, for up to three pairs of endings. The values are those of the pair with the highest work of separation less the cost of its two cuts, which is the potential's less what the bare slabs gain in DFT. Band edges are those of the unstrained bulk crystals in HSE06, plus any spin–orbit shift from r²SCAN in VASP, lined up by the atoms' potentials in each slab's middle, and followed to the interface along any field there.", "check_against_measurements": {"summary": "The valence offsets were compared with published measurements on 103 pairs, whatever face was measured, and the conduction offsets on 40, many of them derived from measured gaps. They were 0.91 and 0.93 eV off (root mean square). Half of the valence offsets were within 0.38 eV, but 19 missed by over 1 eV, and the worst by 3.9 eV. Sorted afterwards, those with a face that is said to be made neutral by a partly filled plane, or with a warning of a field, did no better than predicting no change, and those with a gap of over 6 eV were about 1.2 eV off. The work and the dipole are unchecked. About a fifth of the library was added after this comparison: most of its magnets, ordered alloys and semimetals, every crystal of over 24 atoms, and those with Pr, Nd or a noble gas.", "properties": {"valence offset": {"bar": "missed, with a mean error in a change of 0.92 eV, against a bar of 0.35 and 1.76 for predicting no change", "least_change_taken_as_resolved": "0.95 eV"}, "conduction offset": {"bar": "missed, with a mean error in a change of 0.70 eV, against a bar of 0.35 and 1.42 for predicting no change", "least_change_taken_as_resolved": "0.95 eV"}}}, "known_limit": "Our DFT code often warns that a k-mesh, which is shifted off Γ, lacks the crystal's symmetry. For 107 bulk crystals with that warning, the HSE06 gaps were within 0.1 eV of VASP's. Its effect on the slabs is untested.", "warnings": ["Under this face, Ga₂AsP's ordered cell has planes with unlike shares of As and P, where a random alloy's are alike. So its bare levels and the values belong to this ordering and ending, and needn't be the alloy's.", "Ga₂AsP is a small ordered cell, which stands for a crystal whose mixed atoms are usually disordered. Its gap and band edges may differ from a random one's by a few tenths of an eV.", "Nothing tests how far the two crystals would react in time, or whether this interface could be grown. Other faces, endings or oxygen contents can give very different values."], "substrate": {"formula": "Ga2AsP", "space_group": "P-4m2", "lattice_lengths_A": [3.912, 3.912, 5.561], "face": "(100)", "cells_in_the_ending": 1, "outer_planes_before_relaxing": "GaP, GaAs at 2.0 Å", "on_the_relaxed_bare_face": "each element's outermost atom lies at a depth of 0.0 Å for P, 0.5 Å for Ga and 2.1 Å for As", "hse06_gap_eV": 1.76, "r2scan_rvv10_gap_without_spin_orbit_coupling_eV": 1.45, "spin_orbit_coupling_included": true, "bare_ionisation_energy_eV": 5.4, "bare_electron_affinity_eV": 3.64}, "film": {"formula": "CuGaSe2", "space_group": "I-42d", "lattice_lengths_A": [5.594, 5.594, 11.04], "face": "(110)", "cells_in_the_ending": 1, "outer_planes_before_relaxing": "CuGaSe₂, CuGaSe₂ at 2.0 Å", "on_the_relaxed_bare_face": "each element's outermost atom lies at a depth of 0.0 Å for Se, 0.9 Å for Ga and 1.0 Å for Cu", "note": "The lattice lengths are the unstrained crystal's, and the bare levels the strained film's.", "hse06_gap_eV": 1.36, "r2scan_rvv10_gap_without_spin_orbit_coupling_eV": 0.59, "spin_orbit_coupling_included": true, "bare_ionisation_energy_eV": 5.59, "bare_electron_affinity_eV": 4.22}, "fit": "1 cell of CuGaSe₂(110) on 2 of Ga₂AsP(100), with [1-1-1] along [011], in 43.5 Å² and 96 atoms; the film is strained by +0.7% and −1.1% in the plane and +0.1% along its normal", "values": {"valence_offset_eV": -0.16, "conduction_offset_eV": -0.55, "work_of_separation_J_per_m2": 1.56, "shortest_distance_across_A": 2.21, "interface_dipole_eV": 0.03, "alignment": "staggered (type II), with the lower conduction edge in CuGaSe₂ and the higher valence edge in Ga₂AsP"}, "standard_errors": {}, "definitions": {"valence_offset_eV": "The film's valence edge less the substrate's.", "conduction_offset_eV": "The film's conduction edge less the substrate's.", "work_of_separation_J_per_m2": "The energy to part the interface into two relaxed slabs, with the film still strained.", "shortest_distance_across_A": "The shortest distance between an atom of the substrate and one of the film.", "interface_dipole_eV": "How far joining raises the film's levels against the substrate's, from where a common vacuum level puts them."}, "search": ["the learned potential PET-MAD, with D3's dispersion, relaxed 32 placings of 2 pairs of endings, and has a work of separation of 1.52 J/m² for this one", "Ga₂AsP ends, before relaxing and in one cell of its face, in GaP, GaAs at 2.0 Å", "CuGaSe₂ ends, before relaxing and in one cell of its face, in CuGaSe₂, CuGaSe₂ at 2.0 Å", "Ga₂AsP's indices are on its ordered cell's axes, and its (100) is the (110) face of its parent zincblende"], "other_endings": ["in the same DFT with Ga₂AsP ending in GaAs, GaP at 2.0 Å, which ranks 0.21 J/m² behind: valence offset −0.11 eV, conduction offset −0.51 eV, dipole +0.09 eV and work of separation 1.35 J/m², with a bare ionisation energy of 5.38 eV for Ga₂AsP and Cu–As nearest across (its joined cell's furthest atom, of Ga, moved 0.19 Å)"], "bonding": "shortest distance across 2.21 Å (Cu–P, the film's atom first); contacts within 1.17 times their covalent radii and 0.7 Å of both atoms' shortest: Cu–P 2.3 per nm² at 2.21 Å, Ga–P 2.3 per nm² at 2.35 Å, Se–Ga 4.6 per nm² at 2.45–2.51 Å", "structure": {"cell_A": [[3.912, 5.561, 0.0], [-3.912, 5.561, 0.0], [0.0, 0.0, 60.48]], "symbols": "Ga As Ga P Ga As Ga P Ga As Ga P Ga As Ga P Ga As Ga P Ga As Ga P Ga As Ga P Ga As Ga P Ga As Ga P Ga As Ga P Ga As Ga P Ga As Ga P Se Cu Ga Se Se Cu Ga Se Se Cu Ga Se Se Cu Ga Se Se Cu Ga Se Se Cu Ga Se Se Cu Ga Se Se Cu Ga Se Se Cu Ga Se Se Cu Ga Se Se Cu Ga Se Se Cu Ga Se", "substrate_atoms": 48, "positions_from_the_learned_potential_A": [[1.96, 4.55, 8.06], [0.0, 0.17, 7.32], [0.01, 1.43, 9.45], [-1.95, 8.34, 9.59], [1.96, 4.15, 11.54], [0.0, 0.04, 11.48], [0.0, 1.44, 13.47], [-1.96, 8.34, 13.47], [1.96, 4.12, 15.43], [0.0, 0.0, 15.43], [0.0, 1.44, 17.38], [-1.96, 8.34, 17.38], [1.96, 4.12, 19.34], [0.0, 0.0, 19.34], [0.0, 1.44, 21.29], [-1.96, 8.34, 21.29], [1.96, 4.12, 23.25], [0.0, 0.0, 23.25], [0.0, 1.43, 25.21], [-1.96, 8.33, 25.19], [1.95, 4.08, 27.16], [3.89, 5.55, 27.17], [0.06, 1.52, 29.05], [1.96, 2.85, 29.15], [-1.96, 4.55, 8.06], [0.0, 5.73, 7.32], [0.01, 7.0, 9.45], [-1.95, 2.78, 9.59], [-1.95, 4.15, 11.54], [0.0, 5.6, 11.48], [-0.0, 7.0, 13.47], [1.96, 8.34, 13.47], [-1.96, 4.12, 15.43], [-0.0, 5.56, 15.43], [-0.0, 7.0, 17.38], [1.96, 8.34, 17.38], [-1.96, 4.12, 19.34], [-0.0, 5.56, 19.34], [-0.0, 7.0, 21.29], [1.96, 8.34, 21.29], [-1.96, 4.12, 23.25], [-0.0, 5.56, 23.25], [-0.01, 6.99, 25.21], [1.95, 8.34, 25.2], [-1.96, 4.14, 27.13], [0.01, 5.55, 27.17], [-0.08, 7.04, 29.08], [1.94, 8.34, 29.09], [1.94, 3.0, 52.81], [-0.09, 1.92, 52.2], [0.11, 7.54, 52.23], [-1.94, 2.95, 53.16], [0.04, 0.06, 50.8], [-2.01, 4.0, 51.02], [1.9, 4.33, 50.81], [-0.13, 5.63, 50.8], [-1.97, 2.87, 48.87], [-0.03, 7.05, 48.86], [0.01, 1.48, 48.84], [1.95, 2.91, 48.82], [-0.0, 5.67, 46.89], [1.94, 4.27, 46.86], [-1.97, 4.27, 46.87], [-0.03, 0.11, 46.85], [1.93, 2.89, 44.9], [-0.02, 1.49, 44.89], [-0.02, 7.05, 44.89], [-1.96, 2.89, 44.87], [-0.0, 0.11, 42.93], [-1.97, 4.27, 42.91], [1.94, 4.27, 42.91], [-0.03, 5.67, 42.89], [-1.99, 2.89, 40.94], [-0.02, 7.05, 40.93], [-0.02, 1.49, 40.93], [1.96, 2.89, 40.91], [-0.0, 5.67, 38.97], [1.94, 4.27, 38.95], [-1.97, 4.27, 38.95], [-0.03, 0.11, 38.93], [1.93, 2.89, 36.99], [-0.02, 1.49, 36.97], [-0.02, 7.05, 36.97], [-1.96, 2.89, 36.95], [0.01, 0.11, 35.01], [-1.97, 4.26, 34.98], [1.94, 4.28, 35.0], [-0.03, 5.67, 34.99], [-1.99, 2.9, 33.01], [-0.02, 7.05, 33.05], [-0.01, 1.52, 33.04], [1.97, 2.91, 33.01], [0.01, 5.67, 31.11], [1.88, 4.17, 30.93], [-1.89, 4.2, 30.94], [3.88, 5.6, 31.08]], "relaxed_positions_A": [[1.96, 4.55, 8.06], [0.0, 0.17, 7.32], [0.01, 1.43, 9.45], [-1.95, 8.34, 9.59], [1.96, 4.15, 11.54], [0.0, 0.04, 11.48], [0.0, 1.44, 13.47], [-1.96, 8.34, 13.47], [1.96, 4.12, 15.43], [0.0, 0.0, 15.43], [0.0, 1.44, 17.38], [-1.96, 8.34, 17.38], [1.96, 4.12, 19.34], [0.0, 0.0, 19.34], [0.0, 1.44, 21.29], [-1.96, 8.34, 21.29], [1.96, 4.12, 23.25], [0.0, 0.0, 23.25], [0.0, 1.43, 25.21], [-1.96, 8.34, 25.19], [1.95, 4.08, 27.17], [3.89, 5.55, 27.18], [0.06, 1.53, 29.06], [1.96, 2.86, 29.16], [-1.96, 4.55, 8.06], [0.0, 5.73, 7.32], [0.01, 7.0, 9.45], [-1.95, 2.78, 9.59], [-1.95, 4.15, 11.54], [0.0, 5.6, 11.48], [0.0, 7.0, 13.47], [1.96, 8.34, 13.47], [-1.96, 4.12, 15.43], [0.0, 5.56, 15.43], [0.0, 7.0, 17.38], [1.96, 8.34, 17.38], [-1.96, 4.12, 19.34], [0.0, 5.56, 19.34], [0.0, 7.0, 21.29], [1.96, 8.34, 21.29], [-1.96, 4.12, 23.25], [0.0, 5.56, 23.25], [-0.01, 6.99, 25.21], [1.95, 8.34, 25.2], [-1.96, 4.14, 27.14], [0.01, 5.55, 27.17], [-0.07, 7.04, 29.09], [1.94, 8.34, 29.1], [1.95, 3.01, 52.81], [-0.09, 1.92, 52.21], [0.11, 7.54, 52.23], [-1.94, 2.95, 53.16], [0.04, 0.06, 50.8], [-2.01, 4.0, 51.02], [1.9, 4.34, 50.82], [-0.12, 5.64, 50.81], [-1.97, 2.88, 48.87], [-0.02, 7.06, 48.87], [0.01, 1.48, 48.84], [1.95, 2.92, 48.82], [0.0, 5.68, 46.89], [1.94, 4.28, 46.87], [-1.97, 4.27, 46.87], [-0.03, 0.12, 46.85], [1.93, 2.9, 44.91], [-0.01, 1.5, 44.89], [-0.01, 7.06, 44.89], [-1.95, 2.9, 44.87], [0.0, 0.12, 42.93], [-1.97, 4.28, 42.91], [1.94, 4.27, 42.91], [-0.03, 5.68, 42.89], [-1.98, 2.9, 40.95], [-0.01, 7.06, 40.94], [-0.01, 1.49, 40.93], [1.96, 2.9, 40.91], [0.0, 5.68, 38.97], [1.94, 4.28, 38.95], [-1.97, 4.27, 38.95], [-0.03, 0.12, 38.94], [1.93, 2.9, 36.99], [-0.01, 1.5, 36.98], [-0.01, 7.06, 36.97], [-1.95, 2.9, 36.95], [0.01, 0.12, 35.01], [-1.97, 4.27, 34.98], [1.94, 4.28, 35.0], [-0.03, 5.67, 34.99], [-2.0, 2.9, 33.02], [-0.02, 7.05, 33.04], [-0.01, 1.53, 33.05], [1.97, 2.91, 33.01], [0.02, 5.67, 31.11], [1.9, 4.18, 30.93], [-1.88, 4.21, 30.96], [3.88, 5.6, 31.08]], "largest_force_eV_per_A": 0.009}, "run_times": ["structure search with the learned potential PET-MAD and D3 (96 atoms): 172 s on 16 vCPUs (AMD EPYC).", "r²SCAN+rVV10 potentials and edges of a bulk crystal in our DFT code, 2 runs (4 to 8 atoms): 7 s each on 16 vCPUs (AMD EPYC, Intel Xeon).", "HSE06 band edges of a bulk crystal in our DFT code, 2 runs (4 to 8 atoms): 6 to 14 s each on 16 vCPUs (AMD EPYC).", "r²SCAN+rVV10 relaxation of a slab in our DFT code, 5 runs (48 to 96 atoms): 51 to 255 s each on 16 vCPUs (AMD EPYC, Intel Xeon).", "r²SCAN+rVV10 single point of a slab in our DFT code, 5 runs (48 to 96 atoms): 34 to 213 s each on 16 vCPUs (AMD EPYC)."]}